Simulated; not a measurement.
{"material": "amorphous Sr₄₈Si₄₇Ti₅ oxynitride with 27% N", "family": "silicate, aluminate and oxynitride glasses", "design": {"Al": 0, "Mg": 0, "Sr": 48, "La": 0, "Y": 0, "Sc": 0, "Ta": 0, "Ti": 5, "nitrogen": 27}, "nominal_atomic_percent": {"Sr": 20.52, "Si": 20.09, "Ti": 2.14, "O": 41.79, "N": 15.46}, "method": "One small cell of this glass, which a learned potential quenched from the melt. r²SCAN in the DFT code relaxed the atoms without spin, in a cell whose volume the potential had set, and HSE06 was run on the result. A gap lies between a cell's highest filled and lowest empty levels at Γ, so tail and defect states count. The formation energy is from the elements' crystals and O₂ and N₂ molecules, with no correction. The quench is many orders of magnitude faster than any real melt's, and the glass has no hydrogen or pores, so a deposited film may be denser or lighter. This composition may crystallise, unmix or lose nitrogen when it is really melted.", "check_against_measurements": "None of these values has been checked against measurements.", "atoms_in_the_cell": {"N": 12, "O": 34, "Si": 16, "Sr": 16, "Ti": 2}, "shows_crystalline_order": false, "formation_energy_ev_per_atom": -2.646, "r2scan_gap_ev": 2.981, "hse06_gap_ev": 4.075, "relaxation": {"converged": true, "steps": 11, "energy_change_ev": -0.155, "largest_force_left_ev_per_angstrom": 0.05}, "structure_from_the_learned_potential": {"cubic_cell_side_angstrom": 10.626, "positions_angstrom": {"N": [[9.695, 2.336, 4.624], [5.268, 0.638, 3.638], [9.351, 10.553, 0.356], [1.923, 6.847, 1.257], [7.854, 3.879, 6.036], [2.857, 7.33, 4.061], [3.327, 2.406, 8.998], [7.212, 4.791, 0.797], [0.728, 2.07, 10.379], [8.084, 0.953, 2.694], [0.352, 0.998, 2.418], [6.489, 7.128, 1.455]], "O": [[8.274, 8.975, 7.048], [1.347, 10.03, 0.285], [7.78, 4.679, 8.551], [8.943, 1.469, 7.16], [5.87, 4.983, 3.176], [1.053, 3.603, 7.961], [5.698, 5.318, 6.986], [3.152, 2.309, 3.264], [4.463, 5.242, 0.883], [4.861, 0.388, 7.896], [7.943, 7.264, 4.953], [7.121, 1.526, 5.225], [5.702, 8.84, 9.922], [3.209, 4.863, 5.165], [0.382, 7.531, 8.318], [2.806, 10.329, 3.042], [6.901, 9.701, 1.433], [2.137, 6.682, 6.599], [5.84, 8.447, 6.229], [0.729, 8.963, 2.978], [0.65, 5.427, 4.805], [8.428, 7.013, 9.998], [4.113, 1.121, 1.104], [2.33, 9.202, 7.633], [5.799, 2.882, 7.905], [4.254, 8.626, 1.497], [1.156, 0.144, 5.013], [9.631, 3.243, 2.084], [7.144, 1.419, 0.012], [2.09, 4.402, 10.238], [3.709, 2.134, 6.299], [9.195, 6.566, 1.807], [2.968, 6.938, 9.019], [7.437, 9.729, 4.529]], "Si": [[4.365, 1.915, 7.763], [9.547, 1.896, 3.013], [8.495, 2.308, 5.821], [7.873, 0.387, 1.043], [1.732, 2.946, 9.329], [7.393, 8.586, 5.737], [6.893, 0.555, 3.918], [7.958, 6.341, 0.756], [6.833, 4.167, 7.343], [1.176, 10.482, 3.419], [5.784, 8.582, 0.898], [3.919, 0.956, 2.684], [5.923, 5.498, 1.646], [0.3, 0.615, 0.588], [2.125, 6.105, 4.997], [1.939, 7.667, 7.909]], "Sr": [[1.499, 2.767, 5.395], [3.844, 10.033, 5.751], [6.634, 7.17, 8.436], [7.189, 0.201, 8.411], [3.496, 10.189, 9.882], [10.543, 8.053, 0.061], [9.969, 5.421, 7.274], [3.416, 4.765, 7.604], [5.119, 3.123, 4.597], [1.478, 3.417, 1.833], [8.873, 3.216, 10.295], [5.223, 6.561, 4.817], [5.242, 2.916, 0.054], [8.818, 4.98, 3.748], [10.521, 10.1, 7.012], [8.869, 8.658, 2.914]], "Ti": [[2.919, 6.01, 0.083], [2.554, 8.175, 2.481]]}}, "structure_relaxed_by_dft": {"cubic_cell_side_angstrom": 10.626, "positions_angstrom": {"N": [[9.687, 2.411, 4.569], [5.262, 0.677, 3.647], [9.36, 10.539, 0.353], [1.953, 6.836, 1.309], [7.816, 3.896, 5.963], [2.869, 7.299, 4.101], [3.365, 2.469, 9.022], [7.259, 4.784, 0.833], [0.735, 2.029, 10.345], [8.081, 0.98, 2.669], [0.359, 0.965, 2.402], [6.555, 7.127, 1.556]], "O": [[8.227, 9.028, 7.012], [1.357, 9.999, 0.267], [7.846, 4.686, 8.494], [8.98, 1.535, 7.128], [5.622, 4.881, 3.047], [1.079, 3.607, 7.959], [5.717, 5.35, 7.005], [3.095, 2.275, 3.367], [4.557, 5.35, 0.634], [4.882, 0.411, 7.958], [7.917, 7.262, 4.96], [7.149, 1.501, 5.221], [5.616, 8.716, 9.988], [3.188, 4.841, 5.222], [0.303, 7.63, 8.244], [2.801, 10.31, 3.083], [6.9, 9.707, 1.401], [2.071, 6.664, 6.618], [5.802, 8.451, 6.171], [0.74, 8.935, 3.008], [0.631, 5.418, 4.818], [8.429, 7.031, 10.033], [4.031, 1.157, 1.152], [2.321, 9.217, 7.59], [5.839, 2.887, 7.891], [4.293, 8.597, 1.638], [1.114, 0.145, 5.024], [9.674, 3.218, 2.023], [7.156, 1.408, 10.608], [2.032, 4.408, 10.259], [3.716, 2.113, 6.339], [9.267, 6.543, 1.804], [2.828, 6.978, 9.039], [7.421, 9.72, 4.486]], "Si": [[4.383, 1.935, 7.796], [9.571, 1.89, 2.979], [8.502, 2.336, 5.775], [7.879, 0.376, 1.026], [1.741, 2.949, 9.338], [7.356, 8.598, 5.709], [6.896, 0.56, 3.898], [7.999, 6.335, 0.793], [6.852, 4.194, 7.317], [1.164, 10.464, 3.435], [5.79, 8.544, 0.964], [3.881, 0.965, 2.735], [5.921, 5.504, 1.595], [0.316, 0.577, 0.577], [2.115, 6.07, 5.025], [1.874, 7.706, 7.882]], "Sr": [[1.501, 2.72, 5.42], [3.843, 10.062, 5.769], [6.675, 7.197, 8.449], [7.225, 0.298, 8.342], [3.519, 10.187, 9.923], [10.56, 8.041, 0.048], [9.997, 5.428, 7.234], [3.431, 4.813, 7.645], [5.126, 3.1, 4.634], [1.506, 3.364, 1.84], [8.899, 3.224, 10.284], [5.282, 6.524, 4.751], [5.276, 2.895, 0.13], [8.9, 4.926, 3.712], [10.505, 10.117, 7.051], [8.865, 8.608, 2.921]], "Ti": [[2.885, 6.022, 0.072], [2.584, 8.16, 2.537]]}}, "run_times": ["a learned potential's quench at 7 K/ps in LAMMPS, 4 melts to a run, 4 runs (400 to 402 atoms): 3,900 to 4,089 s each on 4 vCPUs (AMD EPYC, Intel Xeon).", "a learned potential's quench of 6 small cells in LAMMPS (80 atoms): 230 s on 4 vCPUs (Intel Xeon).", "r²SCAN relaxation, 6 runs (77 to 80 atoms): 29 to 173 s each on 16 vCPUs (AMD EPYC, Intel Xeon).", "r²SCAN single point, 6 runs (77 to 80 atoms): 6 to 10 s each on 16 vCPUs (AMD EPYC).", "HSE06 single point, 6 runs (77 to 80 atoms): 14 to 61 s each on 16 vCPUs (AMD EPYC, Intel Xeon)."]}